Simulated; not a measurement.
{"material": "Fm-3m ZrN(100) on Cmce Bi₂TeO₆(010)", "family": "metals on semiconductors and insulators", "design": {"substrate": "Bi2TeO6", "film": "ZrN", "fit": 1}, "method": "One abrupt interface between two stoichiometric slabs in vacuum, at 0 K, with the film strained to the substrate. Indices are on the axes of each space group's standard setting. Each crystal was relaxed beforehand in r²SCAN+rVV10 in VASP. The learned potential PET-MAD ranked its faces and endings, and with D3 chose the arrangement, and but for magnetic metals and some other magnets set the film's thinning and inner displacements and each slab's far face, which DFT holds as they are. r²SCAN+rVV10 in our DFT code (PAW, 480 eV, dipole correction) relaxed up to 6 Å on each side of the interface, and the same atoms of each slab alone, for up to three pairs of endings. The values are those of the pair with the highest work of separation less the cost of its two cuts, which is the potential's less what the bare slabs gain in DFT. Band edges are those of the unstrained bulk crystals in HSE06, plus any spin–orbit shift from r²SCAN in VASP, lined up by the atoms' potentials in each slab's middle, and followed to the interface along any field there.", "check_against_measurements": {"summary": "The barriers were compared with published measurements on 249 pairs, whatever face was measured and with a pair's two barriers related by its measured gap, and were 0.45 eV off for electrons and 0.53 for holes (root mean square), with the largest misses on wide gaps. Their differences between two substrates under one metal beat predicting none, though for electrons only narrowly without the gaps of over 5 eV, but those between two metals on one substrate didn't: they were 0.44 eV off against 0.38, though 70% of those measured at 0.2 eV or more had the right sign. The works were compared with those of 62 pairs, mostly from liquid drops on ceramics or glass and then raised by 28% (the median by which the solid metals' calculated surface energies exceed their liquids' measured surface tensions), and were 0.76 J/m² too high on average, most of all on nitrides, SiC and diamond, and their differences were worse than predicting none (1.04 against 0.54 J/m²). The dipole is unchecked. Where two metals' barriers were calculated to differ by 0.65 eV or more, the measured difference was typically a third of that, so a ranking of metals is the calculation's, and may not hold in real contacts. The 25 electron barriers that were calculated at 0.6 eV or less, with 1.5 eV or more for holes, were 0.5 eV too low on average. About a fifth of the library was added after this comparison: most of its magnets, ordered alloys and semimetals, every crystal of over 24 atoms, and those with Pr, Nd or a noble gas. Eleven electron barriers with those metals, seven of them Cr's, were then 0.77 eV off, or 0.43 without Cr on BN, which was 2.2 eV too low. Three more were stopped unfinished.", "properties": {"electron barrier": {"bar": "missed, with an error in a change of substrate of 0.63 eV, against a bar of 0.40 and 1.31 for predicting no change", "least_change_taken_as_resolved": "0.65 eV"}, "hole barrier": {"bar": "missed, with an error in a change of substrate of 0.80 eV, against a bar of 0.40 and 1.71 for predicting no change", "least_change_taken_as_resolved": "0.8 eV"}}, "failed": {"a barrier's change between two metals on one substrate": "an error of 0.44 eV, against a bar of 0.40 and 0.38 for predicting no change", "work of separation": "an error in a change of 1.04 J/m², against a bar of 0.45 and 0.54 for predicting no change"}}, "known_limit": "Against measurements of liquid metals on crystals with a gap, this method's works of separation did worse than predicting no change. They are those of ideal, clean faces, and can be many times the measured ones, above all on diamond, SiC and nitrides. Our DFT code often warns that a k-mesh, which is shifted off Γ, lacks the crystal's symmetry. For 107 bulk crystals with that warning, the HSE06 gaps were within 0.1 eV of VASP's. Its effect on the slabs is untested.", "warnings": ["Nothing tests how far the two crystals would react in time, or whether this interface could be grown. Other faces, endings or oxygen contents can give very different values."], "caution": "Some of these results are doubtful; see the notes after them.", "substrate": {"formula": "Bi2TeO6", "space_group": "Cmce", "lattice_lengths_A": [5.362, 16.491, 5.373], "face": "(010)", "cells_in_the_ending": 1, "outer_planes_before_relaxing": "O₂, Bi₂ at 1.3 Å, O₂ at 2.3 Å (the cut goes through a plane of O₄, and leaves it partly filled, with O₂)", "on_the_relaxed_bare_face": "each element's outermost atom lies at a depth of 0.0 Å for O, 1.0 Å for Bi and 4.1 Å for Te", "hse06_gap_eV": 2.97, "r2scan_rvv10_gap_without_spin_orbit_coupling_eV": 2.15, "spin_orbit_coupling_included": true, "bare_ionisation_energy_eV": 8.17, "bare_electron_affinity_eV": 5.2}, "film": {"formula": "ZrN", "space_group": "Fm-3m", "lattice_lengths_A": [4.58, 4.58, 4.58], "face": "(100)", "cells_in_the_ending": 1, "outer_planes_before_relaxing": "ZrN, ZrN at 2.3 Å", "on_the_relaxed_bare_face": "each element's outermost atom lies at a depth of 0.0 Å for N and 0.1 Å for Zr", "note": "The lattice lengths are the unstrained crystal's, and the bare levels the strained film's.", "bare_work_function_eV": 2.25}, "fit": "5 cells of ZrN(100) on 2 of Bi₂TeO₆(010), with [031] along [10-1], in 57.6 Å² and 168 atoms; the film is strained by +4.9% and +4.7% in the plane and −1.7% along its normal", "values": {"electron_barrier_eV": 1.11, "hole_barrier_eV": 1.86, "work_of_separation_J_per_m2": 3.06, "shortest_distance_across_A": 1.89, "interface_dipole_eV": -4.06}, "standard_errors": {}, "definitions": {"electron_barrier_eV": "The substrate's conduction edge less the Fermi level.", "hole_barrier_eV": "The Fermi level less the substrate's valence edge.", "work_of_separation_J_per_m2": "The energy to part the interface into two relaxed slabs, with the film still strained.", "shortest_distance_across_A": "The shortest distance between an atom of the substrate and one of the film.", "interface_dipole_eV": "How far joining raises the film's levels against the substrate's, from where a common vacuum level puts them."}, "search": ["the learned potential PET-MAD, with D3's dispersion, relaxed 32 placings, and has a work of separation of 2.95 J/m² for this one", "Bi₂TeO₆ ends, before relaxing and in one cell of its face, in O₂, Bi₂ at 1.3 Å, O₂ at 2.3 Å (the cut goes through a plane of O₄, and leaves it partly filled, with O₂)", "ZrN ends, before relaxing and in one cell of its face, in ZrN, ZrN at 2.3 Å"], "other_endings": [], "bonding": "shortest distance across 1.89 Å (Zr–O, the film's atom first); contacts within 1.17 times their covalent radii and 0.7 Å of both atoms' shortest: Zr–O 6.9 per nm² at 1.89–2.00 Å", "structure": {"cell_A": [[5.362, 5.373, 0.0], [-5.362, 5.373, 0.0], [0.0, 0.0, 51.84]], "symbols": "O O Bi Bi O O O O Te Te O O O O Bi Bi O O O O Bi Bi O O O O Te Te O O O O Bi Bi O O O O Bi Bi O O O O Te Te O O O O Bi Bi O O O O Bi Bi O O O O Te Te O O O O Bi Bi O O O O Bi Bi O O O O Te Te O O O O Bi Bi O O O O Bi Bi O O O O Te Te O O O O Bi Bi O O Zr N Zr N Zr N Zr N Zr N Zr N Zr N Zr N Zr N Zr N Zr N Zr N Zr N Zr N Zr N Zr N Zr N Zr N Zr N Zr N Zr N Zr N Zr N Zr N Zr N Zr N Zr N Zr N Zr N Zr N", "substrate_atoms": 108, "positions_from_the_learned_potential_A": [[-1.41, 7.09, 6.68], [-4.09, 6.35, 6.68], [-2.46, 5.68, 7.73], [0.22, 2.38, 7.74], [-2.83, 7.49, 9.0], [-0.15, 5.94, 9.0], [-1.14, 9.15, 10.32], [1.54, 4.29, 10.32], [2.64, 2.68, 10.81], [-0.04, 5.38, 10.81], [1.06, 1.59, 11.28], [-1.62, 6.47, 11.28], [2.68, 3.08, 12.65], [-0.0, 10.35, 12.65], [2.68, 5.32, 13.66], [-0.0, 8.11, 13.66], [1.34, 4.03, 14.93], [4.02, 4.03, 14.93], [-4.02, 6.72, 14.97], [-1.34, 6.72, 14.97], [0.0, 0.05, 16.24], [-2.68, 8.01, 16.24], [-0.0, 7.67, 17.25], [-2.68, 5.77, 17.25], [1.34, 4.03, 18.63], [-1.34, 9.4, 18.63], [-0.0, 8.06, 19.07], [-2.68, 5.37, 19.07], [-1.34, 6.72, 19.51], [1.34, 1.34, 19.51], [-0.0, 8.45, 20.89], [2.68, 4.98, 20.89], [-0.0, 10.69, 21.91], [2.68, 2.74, 21.91], [4.02, 4.03, 23.18], [1.34, 4.03, 23.18], [-1.34, 6.72, 23.21], [-4.02, 6.72, 23.21], [-2.68, 5.43, 24.48], [0.0, 2.63, 24.48], [-2.68, 7.67, 25.5], [-0.0, 5.77, 25.5], [3.47, 4.34, 26.99], [0.87, 3.54, 26.83], [2.55, 2.71, 27.34], [5.25, 5.38, 27.35], [-3.77, 6.43, 27.85], [-1.36, 6.97, 28.06], [2.2, 3.2, 29.22], [-0.3, 5.54, 30.07], [3.61, 4.31, 30.71], [1.03, 7.54, 30.19], [1.25, 3.51, 31.81], [-1.15, 7.92, 31.77], [-1.41, 1.72, 6.68], [1.27, 6.35, 6.68], [2.91, 5.68, 7.73], [0.22, 7.75, 7.74], [2.53, 7.49, 9.0], [-0.15, 0.56, 9.0], [-1.14, 3.77, 10.32], [-3.82, 4.29, 10.32], [2.64, 8.05, 10.81], [5.32, 5.38, 10.81], [1.06, 6.96, 11.28], [3.74, 6.47, 11.28], [-2.68, 3.08, 12.65], [-0.0, 4.98, 12.65], [-2.68, 5.32, 13.66], [-0.0, 2.74, 13.66], [1.34, 9.4, 14.93], [-1.34, 4.03, 14.93], [1.34, 6.72, 14.97], [-1.34, 1.34, 14.97], [0.0, 5.43, 16.24], [2.68, 8.01, 16.24], [-0.0, 2.29, 17.25], [2.68, 5.77, 17.25], [-4.02, 4.03, 18.63], [-1.34, 4.03, 18.63], [-0.0, 2.69, 19.07], [2.68, 5.37, 19.07], [4.02, 6.72, 19.51], [1.34, 6.72, 19.51], [-0.0, 3.08, 20.89], [-2.68, 4.98, 20.89], [-0.0, 5.32, 21.91], [-2.68, 2.74, 21.91], [-1.34, 4.03, 23.18], [1.34, 9.4, 23.18], [-1.34, 1.34, 23.21], [1.34, 6.72, 23.21], [2.68, 5.43, 24.48], [0.0, 8.01, 24.48], [2.68, 7.67, 25.5], [-0.0, 0.39, 25.5], [-1.72, 4.47, 26.8], [1.05, 9.16, 26.84], [-2.69, 2.87, 27.32], [-0.01, 5.27, 27.28], [1.59, 6.9, 28.22], [-1.14, 1.96, 27.88], [-2.69, 3.77, 29.17], [-0.17, 9.05, 29.52], [-2.5, 5.95, 29.78], [-0.28, 3.4, 30.34], [-0.07, 0.21, 31.72], [-1.84, 4.11, 31.76], [1.2, 8.8, 45.01], [-2.01, 4.5, 45.16], [0.13, 0.2, 42.86], [1.2, 8.8, 42.9], [1.2, 8.8, 40.61], [-0.94, 7.73, 40.61], [0.13, 0.21, 38.36], [1.2, 8.8, 38.36], [1.17, 8.87, 36.11], [0.13, 0.2, 36.05], [0.09, 0.33, 33.6], [1.23, 8.73, 33.87], [-0.94, 2.35, 45.01], [1.2, 3.43, 45.16], [-2.02, 4.5, 42.86], [-0.94, 2.35, 42.9], [-0.94, 2.35, 40.61], [2.27, 6.65, 40.61], [-2.02, 4.5, 38.36], [-0.94, 2.35, 38.36], [-0.88, 2.38, 36.12], [-2.02, 4.49, 36.04], [-2.12, 4.4, 33.66], [-0.99, 2.3, 33.93], [0.13, 5.58, 45.01], [2.28, 6.65, 45.16], [-0.95, 7.73, 42.86], [0.13, 5.58, 42.9], [0.13, 5.58, 40.61], [-2.02, 4.5, 40.61], [-0.94, 7.73, 38.36], [0.13, 5.58, 38.36], [0.06, 5.57, 36.14], [-0.95, 7.73, 36.02], [-0.88, 7.59, 33.72], [0.17, 5.63, 33.86], [3.35, 4.5, 45.01], [0.13, 0.2, 45.16], [2.27, 6.65, 42.86], [3.35, 4.5, 42.9], [3.35, 4.5, 40.61], [1.2, 3.43, 40.61], [2.27, 6.65, 38.36], [3.35, 4.5, 38.36], [3.38, 4.45, 36.11], [2.28, 6.66, 36.08], [2.29, 6.67, 34.02], [3.26, 4.61, 33.89], [-3.09, 6.65, 45.01], [-0.94, 7.73, 45.16], [1.2, 3.43, 42.86], [-3.09, 6.65, 42.9], [-3.09, 6.65, 40.61], [0.13, 0.21, 40.61], [1.2, 3.43, 38.36], [-3.09, 6.65, 38.36], [-3.09, 6.63, 36.07], [1.21, 3.43, 36.05], [1.25, 3.63, 33.75], [-3.06, 6.54, 33.87]], "relaxed_positions_A": [[-1.41, 7.09, 6.68], [-4.09, 6.35, 6.68], [-2.46, 5.68, 7.73], [0.22, 2.38, 7.74], [-2.83, 7.49, 9.0], [-0.15, 5.94, 9.0], [-1.14, 9.15, 10.32], [1.54, 4.29, 10.32], [2.64, 2.68, 10.81], [-0.04, 5.38, 10.81], [1.06, 1.59, 11.28], [-1.62, 6.47, 11.28], [2.68, 3.08, 12.65], [0.0, 10.35, 12.65], [2.68, 5.32, 13.66], [0.0, 8.11, 13.66], [1.34, 4.03, 14.93], [4.02, 4.03, 14.93], [-4.02, 6.72, 14.97], [-1.34, 6.72, 14.97], [0.0, 0.05, 16.24], [-2.68, 8.01, 16.24], [0.0, 7.67, 17.25], [-2.68, 5.77, 17.25], [1.34, 4.03, 18.63], [-1.34, 9.4, 18.63], [0.0, 8.06, 19.07], [-2.68, 5.37, 19.07], [-1.34, 6.72, 19.51], [1.34, 1.34, 19.51], [0.0, 8.45, 20.89], [2.68, 4.98, 20.89], [0.0, 10.69, 21.91], [2.68, 2.74, 21.91], [4.02, 4.03, 23.18], [1.34, 4.03, 23.18], [-1.34, 6.72, 23.21], [-4.02, 6.72, 23.21], [-2.68, 5.43, 24.48], [0.0, 2.63, 24.48], [-2.68, 7.67, 25.5], [0.0, 5.77, 25.5], [3.51, 4.31, 26.95], [0.92, 3.58, 26.79], [2.56, 2.72, 27.33], [5.26, 5.37, 27.34], [-3.77, 6.46, 27.82], [-1.37, 6.98, 28.06], [2.2, 3.23, 29.19], [-0.31, 5.56, 30.06], [3.62, 4.31, 30.71], [1.01, 7.53, 30.18], [1.28, 3.58, 31.8], [-1.15, 7.91, 31.74], [-1.41, 1.72, 6.68], [1.27, 6.35, 6.68], [2.91, 5.68, 7.73], [0.22, 7.75, 7.74], [2.53, 7.49, 9.0], [-0.15, 0.56, 9.0], [-1.14, 3.77, 10.32], [-3.82, 4.29, 10.32], [2.64, 8.05, 10.81], [5.32, 5.38, 10.81], [1.06, 6.96, 11.28], [3.74, 6.47, 11.28], [-2.68, 3.08, 12.65], [0.0, 4.98, 12.65], [-2.68, 5.32, 13.66], [0.0, 2.74, 13.66], [1.34, 9.4, 14.93], [-1.34, 4.03, 14.93], [1.34, 6.72, 14.97], [-1.34, 1.34, 14.97], [0.0, 5.43, 16.24], [2.68, 8.01, 16.24], [0.0, 2.29, 17.25], [2.68, 5.77, 17.25], [-4.02, 4.03, 18.63], [-1.34, 4.03, 18.63], [0.0, 2.69, 19.07], [2.68, 5.37, 19.07], [4.02, 6.72, 19.51], [1.34, 6.72, 19.51], [0.0, 3.08, 20.89], [-2.68, 4.98, 20.89], [0.0, 5.32, 21.91], [-2.68, 2.74, 21.91], [-1.34, 4.03, 23.18], [1.34, 9.4, 23.18], [-1.34, 1.34, 23.21], [1.34, 6.72, 23.21], [2.68, 5.43, 24.48], [0.0, 8.01, 24.48], [2.68, 7.67, 25.5], [0.0, 0.39, 25.5], [-1.7, 4.44, 26.76], [1.07, 9.18, 26.82], [-2.68, 2.88, 27.31], [-0.02, 5.25, 27.27], [1.6, 6.91, 28.2], [-1.13, 1.97, 27.85], [-2.67, 3.79, 29.13], [-0.16, 9.04, 29.5], [-2.51, 5.94, 29.78], [-0.27, 3.42, 30.36], [-0.06, 0.22, 31.71], [-1.84, 4.14, 31.75], [1.21, 8.78, 44.99], [-2.0, 4.48, 45.14], [0.14, 0.19, 42.84], [1.21, 8.78, 42.88], [1.21, 8.78, 40.59], [-0.93, 7.71, 40.59], [0.14, 0.19, 38.34], [1.21, 8.78, 38.34], [1.2, 8.85, 36.09], [0.14, 0.19, 36.04], [0.13, 0.27, 33.59], [1.24, 8.72, 33.87], [-0.94, 2.34, 44.99], [1.21, 3.41, 45.14], [-2.01, 4.49, 42.84], [-0.93, 2.34, 42.88], [-0.93, 2.34, 40.59], [2.28, 6.64, 40.59], [-2.01, 4.49, 38.34], [-0.93, 2.34, 38.34], [-0.88, 2.34, 36.09], [-2.02, 4.48, 36.02], [-2.06, 4.43, 33.65], [-0.96, 2.3, 33.92], [0.14, 5.56, 44.99], [2.29, 6.63, 45.14], [-0.94, 7.71, 42.84], [0.14, 5.56, 42.88], [0.14, 5.56, 40.59], [-2.01, 4.49, 40.59], [-0.93, 7.71, 38.34], [0.14, 5.56, 38.34], [0.08, 5.56, 36.1], [-0.94, 7.71, 36.01], [-0.89, 7.62, 33.7], [0.17, 5.65, 33.88], [3.35, 4.49, 44.99], [0.14, 0.19, 45.14], [2.28, 6.64, 42.84], [3.36, 4.48, 42.88], [3.35, 4.49, 40.59], [1.21, 3.41, 40.59], [2.28, 6.64, 38.34], [3.35, 4.49, 38.34], [3.38, 4.44, 36.08], [2.29, 6.64, 36.05], [2.29, 6.65, 33.98], [3.3, 4.58, 33.9], [-3.08, 6.63, 44.99], [-0.93, 7.71, 45.14], [1.21, 3.41, 42.84], [-3.08, 6.63, 42.88], [-3.08, 6.64, 40.59], [0.14, 0.19, 40.59], [1.21, 3.41, 38.34], [-3.08, 6.64, 38.34], [-3.08, 6.62, 36.06], [1.22, 3.42, 36.03], [1.24, 3.47, 33.74], [-3.08, 6.58, 33.88]], "largest_force_eV_per_A": 0.069}, "notes_on_the_results": {"warnings": ["Bi₂TeO₆'s bare levels, and so the dipole, are those of its partly filled plane, and may be far from a real surface's. So may the line-up, where the crystals hardly bond.", "The joined cell has rearranged, moving an atom of O in Bi₂TeO₆ by 2.1 Å, and another search could end elsewhere.", "The crystals have begun to react or mix, and the values include that. These atoms have lost at least half of their shortest bonds to their own crystal, and are bonded to the other: 1 O of Bi₂TeO₆ (from Bi to Zr)."]}, "run_times": ["structure search with the learned potential PET-MAD and D3 (168 atoms): 401 s on 16 vCPUs (Intel Xeon).", "r²SCAN+rVV10 potentials and edges of a bulk crystal in our DFT code (18 atoms): 8 s on 16 vCPUs (AMD EPYC).", "HSE06 band edges of a bulk crystal in our DFT code (18 atoms): 26 s on 16 vCPUs (Intel Xeon).", "r²SCAN+rVV10 relaxation of a slab in our DFT code, 3 runs (60 to 168 atoms): 29 to 479 s each on 16 vCPUs (Intel Xeon).", "r²SCAN+rVV10 single point of a slab in our DFT code, 3 runs (60 to 168 atoms): 29 to 550 s each on 16 vCPUs (Intel Xeon)."]}